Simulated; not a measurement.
{"reaction": "CuCl + SiH(CH3)3 → CuH + SiCl(CH3)3", "what": "Exchange of ligands in the gas: Cl on Cu changes places with H on the Si of SiH(CH3)3.", "about": "One reaction of two uncharged molecules in the gas. The first is a precursor for atomic layer or chemical vapour deposition, a fragment of one or the product of its earlier exchanges, and the other a co-reactant, etchant, by-product or radical that it may meet. Such reactions run where doses overlap, and are only analogues of those on a surface. The reaction was listed by rule, so the same pair may react faster in another way, and its molecules may never have been made. Each is taken as a monomer, though some, such as BH3 and many of Al's, dimerise. Formulas show which atoms are joined, and no multiple bonds.", "method": {"program": "PySCF 2.15.1, in Gaussian basis sets with density fitting. Elements beyond Kr have scalar-relativistic core potentials, and lighter ones no relativity.", "search": "The learned potential OrbMol-v2 searched each molecule's shapes, conformers and spins. It sought the path from random guesses with the bonds half made, and by drawing the free molecules together, and followed each saddle down on both sides. Isomers of one complex are taken to interconvert freely.", "structures": "The lowest few forms of each molecule and the lowest path's saddles were relaxed in ωB97X-D3(BJ), in def2-TZVP with def2-SVP on C and H. So were that path's intermediates, and the reactants' complex and the deepest one where the potential binds them by over 34 kJ/mol, in one whole spin. That functional also gave the harmonic vibrations (by finite differences), the dipoles, the Mayer bond orders and the Hirshfeld charges, whose free atoms are spherical, spin-restricted Hartree–Fock ones.", "energies": "Single points on those structures in def2-TZVPD, with no counterpoise correction. ωB97M-V is the main method, and each molecule has the spin that is lowest in it. Open shells are unrestricted, and so is a singlet saddle, pair's complex or molecule with a partly filled d shell, where ωB97X-D3(BJ) finds that lower. Those states were tested for stability only in that functional, from which the others start. The d⁰ molecules of Cr, Ru and Os were tested too, unless a doubt says otherwise, but are taken as open shells only where all four functionals prefer that by 8 kJ/mol or more, since exact exchange favours it. Other singlet molecules are restricted and untested. r²SCAN has no exact exchange, and usually puts barriers too low. Spin–orbit coupling is left out, but for the levels of free O, OH and halogen atoms, which are from separate first-order PBE0 runs in our DFT code.", "CCSD(T)": "On restricted Hartree–Fock orbitals with a frozen core, in def2-TZVPP, plus MP2's change on going to def2-QZVPP. It isn't extrapolated to a complete basis. Transition metals' outer s and p shells, and the d shells of Ga to Br and In to I, are correlated in these valence bases with no counterpoise correction, which overbinds their saddles and complexes (by up to 26 kJ/mol, or 39%, in a few tests in MP2).", "thermal_terms": "Ideal gases at 1 bar, of rigid rotors with unscaled harmonic vibrations, each in one conformer. The entropy of modes under about 100 cm⁻¹ is damped by Grimme's formula. All the methods share these terms.", "rates": "Transition-state theory from the free reactants over each saddle, with Eckart's tunnelling. That is in series with their meeting, as hard spheres 5 Å across, and with the products' parting, by detailed balance with such a meeting (or for a single product, with its falling apart at kT/h). They're forward rates, in the limit of high pressure, with any complex in a steady state. An error of 10 kJ/mol changes one eightfold at 300 °C. The shared entropies' error can be tenfold too, and isn't in the spread."}, "known_errors": ["Against measurements on small molecules, ωB97M-V missed three of our five marks. Its reaction enthalpies are off by 7 kJ/mol on average (8%) in 27 cases with no transition metal, which passed, and by 20 (24%) in 14 with one, which missed. Its 16 rates of abstraction are off threefold on average, which passed. Its 12 other rates are off twentyfold, and their changes between like cases by 106%, which missed. The worst are its only two of transition metals: Ti(NMe2)4 with NH3 is ten million times too slow, for no known reason, and Fe(CO)4 with H2, which changes spin, 20,000 times too fast. Its 20 activation energies are off by 7 kJ/mol (42%), which missed. In that order CCSD(T), which lacks that Ti case, is off by 6%, 16%, elevenfold, eightfold and 21%. Four more cases have no calculated rate. Nearly all the rates are of silanes and germanes, and none is of Mo, W, Ru, Rh or Ir, nor of an exchange between centres, a silylation, an addition to an oxo or a transfer of O.", "In 47 random cases with a rate, most of them small, a separate search from other random starts gave one over ten times higher in 1 (2%), by 300,000 times, and over ten times lower in 2.", "DFT refines only the potential's lowest saddle for a stage, unless that fails. "], "molecules": {"CuCl": {"spin": "singlet", "reacting_bonds": ["Cu–Cl 2.08 Å, order 0.94"], "charges_e": ["Cu +0.42"], "dipole_D": 5.57, "symmetry_number": 1}, "SiH(CH3)3": {"spin": "singlet", "reacting_bonds": ["Si–H 1.49 Å, order 0.94"], "charges_e": ["Si +0.36"], "dipole_D": 0.64, "symmetry_number": 3}, "CuH": {"spin": "singlet", "reacting_bonds": ["Cu–H 1.49 Å, order 1.02"], "charges_e": ["Cu +0.20"], "dipole_D": 3.02, "symmetry_number": 1}, "SiCl(CH3)3": {"spin": "singlet", "reacting_bonds": ["Si–Cl 2.08 Å, order 1.09"], "charges_e": ["Si +0.39"], "dipole_D": 2.32, "symmetry_number": 3}}, "reaction_enthalpy_at_298_K_kJ_mol": {"ωB97M-V": 4.4, "PW6B95-D3(BJ)": 5.6, "PBE0-D3(BJ)": 2.9, "r²SCAN-D4": -4.9, "CCSD(T)": 6.5, "range": "11.4 kJ/mol, of values near zero", "signs": "differ"}, "of_which_zero_point_kJ_mol": -7.9, "reaction_entropy_at_298_K_J_mol_K": -10.2, "ωB97M-V_reaction_free_energy_at_1_bar_kJ_mol": {"100 °C": 8.2, "200 °C": 9.1, "300 °C": 9.8, "400 °C": 10.5}, "paths": [{"whole_spin": "singlet", "tries": 128, "path": "The lowest found. A lower one may exist.", "stages": [{"saddle_between": "the reactants' complex and the products' complex, by descents on the potential, whose saddle is like this one", "imaginary_mode_cm-1": "140i", "enthalpy_over_the_free_reactants_at_298_K_kJ_mol": {"ωB97M-V": -3.0, "PW6B95-D3(BJ)": -7.2, "PBE0-D3(BJ)": -15.8, "r²SCAN-D4": -58.7, "CCSD(T)": -20.6, "range": "55.7 kJ/mol, 264% of their mean size", "signs": "agree"}, "of_which_zero_point_kJ_mol": 0.5, "entropy_at_298_K_J_mol_K": -148.9, "parting": ["Cu–Cl 2.11 Å, order 0.76", "Si–H 2.88 Å, order 0.06"], "forming": ["Cu–H 1.49 Å, order 0.88", "Si–Cl 2.70 Å, order 0.31"], "other_bonds_between_the_two": ["Cu–Si 2.37 Å, order 0.49"], "charge_on_the_first_reactants_atoms_e": 0.02, "structure_Å": "Cu 0.00 0.00 0.00; Cl -0.55 0.95 -1.81; C -0.20 2.28 2.27; H -0.57 3.22 2.71; H 0.89 2.36 2.16; H -0.42 1.44 2.95; Si -1.03 2.04 0.62; H 0.21 -0.43 1.41; C -2.79 1.46 0.75; H -2.86 0.52 1.32; H -3.37 2.23 1.29; H -3.24 1.31 -0.24; C -0.84 3.64 -0.32; H -1.13 4.47 0.35; H -1.46 3.67 -1.22; H 0.21 3.80 -0.61"}], "lowest_complexes_found": [{"what": "the reactants' complex", "enthalpy_over_the_free_reactants_at_298_K_kJ_mol": {"ωB97M-V": -110.7, "PW6B95-D3(BJ)": -112.8, "PBE0-D3(BJ)": -120.6, "r²SCAN-D4": -143.1, "range": "32.4 kJ/mol, 27% of their mean size", "signs": "agree"}, "entropy_at_298_K_J_mol_K": -131.7, "parting": ["Cu–Cl 2.10 Å, order 0.95", "Si–H 1.59 Å, order 0.54"], "forming": ["Cu–H 1.58 Å, order 0.41", "Si–Cl 4.34 Å, order 0.00"], "other_bonds_between_the_two": ["Cu–Si 2.48 Å, order 0.39"], "charge_on_the_first_reactants_atoms_e": -0.14}]}], "rates": {"°C": [100, 200, 300, 400], "log10_rate_constant_cm3_per_molecule_and_s": {"ωB97M-V": [-13.8, -13.7, -13.6, -13.6], "PW6B95-D3(BJ)": [-13.2, -13.3, -13.3, -13.2], "PBE0-D3(BJ)": [-12.0, -12.3, -12.5, -12.6], "r²SCAN-D4": [-9.7, -9.7, -9.7, -9.8], "CCSD(T)": [-11.5, -11.8, -12.1, -12.2], "range": [4.1, 4.0, 3.9, 3.8]}, "ωB97M-V_log10_chance_per_collision": [-4.3, -4.3, -4.3, -4.2], "ωB97M-V_limited_at_300_°C_by": "a saddle", "ωB97M-V_tunnelling_factor_at_the_highest_saddle": [1.0, 1.0, 1.0, 1.0]}, "doubts": ["Some of these results are doubtful; see the notes after them."], "notes_on_the_results": {"doubts": ["Its highest saddle lies below the free reactants in electronic energy, where transition-state theory overstates the rate. No barrier was sought on the way into the complex before it.", "At 100 °C and 1 bar a complex's free energy in ωB97M-V is 61 kJ/mol under both the free reactants' and the products'. So once collisions have cooled it the pair can be held there, and the products may come far more slowly than this rate, which counts only free reactants."]}, "run_times": ["search over shapes, conformers and spins, with the learned potential OrbMol-v2, 4 runs (2 to 14 atoms): 8 to 29 s each on 4 vCPUs (AMD EPYC, Intel Xeon).", "ωB97X-D3(BJ) relaxations and vibrations, and single points in four functionals, in PySCF, 2 runs (2 atoms): 14 to 22 s each on 16 vCPUs (AMD EPYC).", "ωB97X-D3(BJ) relaxations and vibrations, and single points in four functionals, in PySCF (14 atoms): 213 s on 4 vCPUs (AMD EPYC).", "ωB97X-D3(BJ) relaxations and vibrations, and single points in four functionals, in PySCF (14 atoms): 279 s on 8 vCPUs (Intel Xeon).", "search for a reaction's path, with the learned potential OrbMol-v2, 2 runs (16 atoms): 351 to 430 s each on 16 vCPUs (AMD EPYC).", "ωB97X-D3(BJ) saddle search and vibrations, and single points in four functionals, in PySCF (16 atoms): 790 s on 8 vCPUs (AMD EPYC).", "ωB97X-D3(BJ) relaxation of a complex, its vibrations, and single points in four functionals, in PySCF (16 atoms): 589 s on 8 vCPUs (AMD EPYC).", "CCSD(T) in a triple-zeta basis, and MP2 in that and a quadruple-zeta one, in PySCF, 2 runs (14 to 16 atoms): 504 to 2,869 s each on 16 vCPUs (AMD EPYC, Intel Xeon).", "CCSD(T) in a triple-zeta basis, and MP2 in that and a quadruple-zeta one, in PySCF, 2 runs (2 atoms): 11 to 59 s each on 4 vCPUs (AMD EPYC).", "CCSD(T) in a triple-zeta basis, and MP2 in that and a quadruple-zeta one, in PySCF (14 atoms): 525 s on 8 vCPUs (Intel Xeon)."]}